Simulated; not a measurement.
{"formula": "Ba2SrPoO6", "space_group": "R-3", "property": "effective masses", "method": {"name": "r²SCAN without spin–orbit coupling or phonons, as the bare bands' conductivity masses, averaged over each edge's carriers at 300 K", "program": "The DFT code and BoltzTraP2 26.3.1"}, "notes": ["A carrier's mass is the harmonic mean over directions.", "The distance to the next band is the least at one k-point, among the states within 0.1 eV of the edge.", "Spin–orbit coupling on its heavy atoms can change the masses markedly.", "Coordinates of k are in the reciprocal axes of the conventional cell.", "The remaining notes are on the crystal's structure and ground state.", "Nearly all the compounds of Po from which the hull is built are copies of like elements' compounds, so a missing competing phase is likelier than usual."], "caution": "Some of these results are doubtful; see the notes after them.", "values": {"electron_mass_mₑ": 0.66, "electron_masses_by_direction_mₑ": {"in the ab plane": 0.68, "along c": 0.62}, "electron_density_of_states_mass_mₑ": 0.63, "effective_density_of_conduction_states_at_300_K_per_cm3": 1.3e+19, "conduction_bottom_at": "Γ", "distance_to_the_next_conduction_band_eV": 3.4, "hole_mass_mₑ": 3.5, "hole_masses_by_direction_mₑ": {"in the ab plane": 3.7, "along c": 3.2}, "hole_density_of_states_mass_mₑ": 10, "effective_density_of_valence_states_at_300_K_per_cm3": 8.4e+20, "valence_top_at": "zone-boundary point k = (0.5, 0, 0.5)", "distance_to_the_next_valence_band_eV": 0.08}, "structure": {"cell": {"a": 6.255, "c": 14.948}, "sites": [["Ba", "6c", 0, 0, 0.2532], ["Sr", "3a", 0, 0, 0], ["Po", "3b", 0, 0, 0.5], ["O", "18f", 0.0342, 0.4507, 0.2455]], "relaxed_in": "r²SCAN", "starting_structure": "a guess, made by putting other elements into another crystal's structure, with its cell estimated from like compounds, by learned potentials and a fit to DFT's volumes"}, "ground_state": {"method": "r²SCAN", "program": "dft", "energy_above_hull_meV_per_atom": 0, "magnetic_order": "none"}, "notes_on_the_results": {"notes": ["The remaining notes are on the crystal's structure and ground state.", "Spin–orbit coupling narrows the gap in r²SCAN little, if at all. In our tests on such compounds of Pb, Bi or Po, that gap was typically 20 to 30% narrower than HSE06's, which may itself be too wide."], "on_the_method": {"known_error": "We have no test on bands as narrow as its holes', whose masses depend strongly on the functional, and whose real carriers often hop as small polarons, while in our tests the electrons' masses of 12 semiconductors were 8% off HSE06's."}}, "run_times": {"this_property": ["r²SCAN single point with band energies (10 atoms, 4×4×4 k-mesh, bands at 60 k-points): 9 s on 4 vCPUs (AMD EPYC).", "r²SCAN single point with band energies, 4 runs (10 atoms, 4×4×4 k-mesh): from 7 s (bands at 292 k-points) to 19 s (bands at 320 k-points) on 16 vCPUs, summing to 45 s.", "BoltzTraP2, band interpolation and Boltzmann transport (10 atoms, 4 bands, 587 irreducible k-points): 8 s on 4 vCPUs (AMD EPYC).", "Together these used 13 vCPU-minutes."]}}